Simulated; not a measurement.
{"formula": "RbAtBr4", "space_group": "C2/c", "property": "band gap", "method": {"name": "HSE06, without phonons or spin–orbit coupling, but for the values that name the coupling", "program": "dft", "known_error": "We have no test against measurement on compounds of Po or At, and in our tests on 56 of Tl, Pb or Bi, HSE06 without spin–orbit coupling missed the measured gap by 0.5 eV on average, and was usually too wide."}, "notes": ["HSE06's band edges were sought on its k-mesh, at points where the ground state's bands lie at or near their edges, and where its own levels pointed to a narrower gap. So a place that symmetry doesn't fix is usually taken from those bands, and is only rough.", "The change that spin–orbit coupling makes to the gap is from HSE06 made self-consistent with it.", "In our tests on 16 gaps under 4 eV, HSE06 with the coupling was 0.2 eV narrower than measured on average, and it can be 1 eV narrower in an ionic crystal.", "Coordinates of k are in the reciprocal axes of the conventional cell.", "The remaining notes are on the crystal's structure and ground state.", "Nearly all the compounds of At from which the hull is built are copies of like elements' compounds, so a missing competing phase is likelier than usual.", "Spin–orbit coupling, left out unless a result names it, is strong in At. In our r²SCAN tests it raised four astatides' formation energies by 0.2 eV per At atom, lowered KAtF₄'s by as much, and narrowed the astatides' gaps by up to 0.9 eV."], "values": {"band_gap_eV": 2.81, "gap_type": "direct", "valence_top_at": "near k = (0.52, 0.38, 0.13)", "conduction_bottom_at": "near k = (0.52, 0.38, 0.13)", "least_direct_gap_eV": 2.81, "band_gap_with_spin_orbit_eV": 2.58, "gap_type_with_spin_orbit": "indirect", "least_direct_gap_with_spin_orbit_eV": 2.65}, "structure": {"cell": {"a": 13.15, "b": 5.977, "c": 11.204, "beta": 98.23}, "sites": [["Rb", "4e", 0, 0.2475, 0.25], ["At", "4c", 0.25, 0.25, 0], ["Br", "8f", 0.0427, 0.2459, 0.9212], ["Br", "8f", 0.229, 0.103, 0.6534]], "relaxed_in": "r²SCAN+rVV10", "starting_structure": "a guess, made by putting other elements into another crystal's structure, with its cell estimated from like compounds, by learned potentials and a fit to DFT's volumes"}, "ground_state": {"method": "r²SCAN+rVV10", "program": "dft", "energy_above_hull_meV_per_atom": 0, "band_gap_eV": 2.12, "band_gap_with_spin_orbit_eV": 1.91, "magnetic_order": "none"}, "run_times": {"this_property": ["HSE06 single point with band energies, 2 runs (12 atoms): 32 s (9 k-points, bands at 4 k-points) and 46 s (24 k-points, bands at 6 k-points) on 16 vCPUs (Intel Xeon).", "HSE06+SOC single point with band energies (12 atoms, 9 k-points, bands at 4 k-points): 8.3 min on 16 vCPUs (Intel Xeon).", "Together these used 2.6 vCPU-hours."]}}